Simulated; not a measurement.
{"series": "Thermal ALD from [RuCl2(CO)3]2 and Al(CH3)2Cl and then H2", "what_changes": "the film or its face", "about": "These values are gathered from the members' own records, and the series may have further members that aren't given here. A pair of members is compared in the methods that have both. The methods disagree on it if two put it in opposite orders, each by more than any stated margin, and it's otherwise too close to tell if one is within that margin. Signs are counted likewise. A percentage is null where the mean size is within the margin. Agreement between methods doesn't show that they're right.", "quantities": [{"quantity": "the lowest temperature at which the precursor by itself goes on depositing its metal, or a carbide, nitride, oxide or phosphide of it, in K", "methods_and_checks": ["Our own mean-field simulations of thermal ALD on one face of the film, every 25 °C from 50 to 650 °C, with rate constants from plane-wave DFT: rev-vdW-DF2's structures and vibrations, and each functional's single points. Doses are 10 Pa of the precursor for 2 s and 100 Pa of each co-reactant for 10 s. optB88-vdW is close kin to rev-vdW-DF2, and RPBE has no dispersion, which can give a molecule a false barrier to landing. The model has only the film's own surface and buries free carbon only where a quantity says so, so it can miss the decomposition that ends a real window. It assumes that by-products never return, so that an uphill cycle can run, that a dose of Si or B limits itself, and that just one layer of a compound film can react in a cycle, and mixes freely. It also assumes that H and a co-reactant's own species don't crowd the precursor's, though in DFT's layers they do. Many windows rest on that, so a note gives rev-vdW-DF2's value with shared crowding where it differs. Each cycle has its own list of steps, whose choice can change a carbon-bearing precursor's growth hundreds of times, and decide whether there is any. A full layer can jam, since a step's products need their whole size in it, which can give a false lack of growth. Growth can be very sensitive to those sizes: making one residue 7% smaller cut one cycle's a hundredfold, and giving fragments that differ only in H their own sizes, in place of one, moved some onsets by over 200 K, in several functionals alike. Growth counts as the film's where it's near its composition, the precursor doesn't go on depositing with its residues, and no one foreign solid stays favoured, with over one atom a nm² of its foreign elements on the face, through all the doses (in unlimited growth, the precursor's) of the last cycle, or of most of the last ones where they swing. One usually is after some dose, so a real film may be impure. Growth doesn't count as self-limited where a longer dose of the precursor, or of a co-reactant with Al or Zn, was found to raise the deposit steeply, to several layers. All four functionals put every checked deposition from a halide, a carbonyl or RuO4 too far uphill, by about half of its enthalpy's mean size, so a lack of growth, or etching, may be false even where they agree. This model missed our pass mark against published processes (70% of each outcome right, and temperatures within 50 K, better than guessing their median and 75% in order). So did an earlier version, whose cases guided its changes. It ran at its own doses, on flat faces, and is fitted to no case, but wasn't built blind to any. Growth counted, self-limited or not, at any temperature that the paper tried, unless one foreign solid stayed favoured. The figures are rev-vdW-DF2's. Its new cases are too few for a pass. Of 6 processes that grew the metal, it grew it in 3, but all of those are just old cases with one more dose. In 6 that grew an oxide or a nitride, it grew no metal, but nothing else either. For 7 precursors, its temperatures of decomposition were a mean 219 K from the published ones (42% of the absolute temperature; +162 K with its sign), or 120 K (23%; +40 K) if their carbon can become graphite, against 85 K for guessing their median. Many of the published ones are only upper bounds, and one is disputed. On the old cases, which are no test of the changes, it grew the metal in 19 of the 24 that did (RPBE in 4, and rev-vdW-DF2 in 2 if every adsorbate crowds every other), and wrongly in 3 of the 11 that didn't. It was off by 78 K (16%; +58 K) in 18 lowest reported temperatures of growth, against 47 K for guessing, and by 267 K (50%; +255 K) in 8 of decomposition, or 126 K (24%; +37 K) with graphite, against 86 K. Temperatures outside 50 to 650 °C count as those ends, and without graphite 9 of the 15 precursors didn't decompose below 650 °C. Most of the processes that grew the metal burn the ligands of Ru, Rh or Ir, and none confirms the model's growth from a chloride, or of a silicide or an aluminide. The model also missed our pass mark on published processes for Co, Cu, Ni, Pt, W and four nitrides, with no silicide or aluminide among them. They were listed beforehand, but the model was then changed after runs on closely related cycles, and a few weren't calculated. In rev-vdW-DF2 it grew the metal in 13 of 15 that did (7 if every adsorbate crowds every other, and 4 in RPBE), though two of those were only a Cu precursor's own decomposition. The count stayed at 13 until more of nitrogen's steps were added, which made it 14, but that came after these results had been seen, so the gain is no test. It grew the metal in just 2 of 12 more that had been set aside as poorer tests. It grew a conducting nitride in 2 of 10 that did, and only from 450 °C. Of 28 that gave an oxide, another nitride or nothing, it wrongly grew the conductor in 11 (4 with that crowding), and nothing in 14. With O₂ or O₃ as the only co-reactant, all 12 processes of Co, Cu, Ni and W really gave oxides, but it gave the metal in 7. It was off by a mean 122 K (23% of the absolute temperature; +89 K with its sign) in 11 lowest reported temperatures of growth, most of all on the nitrides, against 79 K for guessing their median. In 11 temperatures of decomposition, many only bounds and none on Cu or Ni, it was off by 264 K (51%; +264 K), or 135 K (26%; +84 K) with graphite, against 66 K. Those figures count as 650 °C the 2 that didn't grow below that, and the 7 that didn't decompose (1 with graphite)."], "members": [{"member": "RuAl(100)", "note": "Any metal from the precursor by itself grows at this compound face's rates, though it would soon cover the face, so such growth may be false. The precursor's carbon has no sink in the model's main runs, so any that stays shuts the face, and limits the growth by assumption. A lack of deposition by the precursor alone, or a window's upper end, is therefore no sign that it's stable. In the other limit, if its carbon can also become graphite with no barrier, which may be too easy, the precursor alone first goes on depositing at 475 °C in rev-vdW-DF2. Only bare C atoms and chains become graphite, so any other fragments can jam the face, and delay that by over 100 K.", "rev-vdW-DF2": 748.0, "r²SCAN+rVV10": 798.0, "optB88-vdW": 798.0, "RPBE": 848.0}, {"member": "RuAl(110)", "note": "Any metal from the precursor by itself grows at this compound face's rates, though it would soon cover the face, so such growth may be false. The precursor's carbon has no sink in the model's main runs, so any that stays shuts the face, and limits the growth by assumption. A lack of deposition by the precursor alone, or a window's upper end, is therefore no sign that it's stable. In the other limit, if its carbon can also become graphite with no barrier, which may be too easy, the precursor alone first goes on depositing at 300 °C in rev-vdW-DF2. Only bare C atoms and chains become graphite, so any other fragments can jam the face, and delay that by over 100 K. RuCl3 (which is assumed to be as volatile as RuI3) leaves as fast as its vapour pressure in the model allows at 425 to 525 °C in rev-vdW-DF2; 375 to 625 °C in r²SCAN+rVV10; 425 to 500 °C in optB88-vdW. That rate is an upper bound, and the pressure can be several powers of ten off, so any etching, onset or end of growth there is unsure.", "rev-vdW-DF2": 573.0, "r²SCAN+rVV10": 648.0, "optB88-vdW": 598.0, "RPBE": 523.0}], "agreement": {"margin": 25.0, "all methods but RPBE": {"on_each_member's_sign": {"agree": 2, "disagree": 0}, "on_each_pair's_order": {"agree": 1, "disagree": 0}}, "all methods": {"on_each_member's_sign": {"agree": 2, "disagree": 0}, "on_each_pair's_order": {"agree": 1, "disagree": 0}}, "r²SCAN+rVV10 against rev-vdW-DF2": {"on_each_member's_sign": {"agree": 2, "disagree": 0}, "on_each_pair's_order": {"agree": 1, "disagree": 0}, "mean_difference": 62.5, "mean_absolute_difference_as_percent_of_the_mean_size": 9.5, "mean_absolute_difference_in_changes_between_members_as_percent_of_their_mean_size": 14.3}, "optB88-vdW against rev-vdW-DF2": {"on_each_member's_sign": {"agree": 2, "disagree": 0}, "on_each_pair's_order": {"agree": 1, "disagree": 0}, "mean_difference": 37.5, "mean_absolute_difference_as_percent_of_the_mean_size": 5.7, "mean_absolute_difference_in_changes_between_members_as_percent_of_their_mean_size": 14.3}, "RPBE against rev-vdW-DF2": {"on_each_member's_sign": {"agree": 2, "disagree": 0}, "on_each_pair's_order": {"agree": 1, "disagree": 0}, "mean_difference": 25.0, "mean_absolute_difference_as_percent_of_the_mean_size": 11.4, "mean_absolute_difference_in_changes_between_members_as_percent_of_their_mean_size": 85.7}}}, {"quantity": "the lowest temperature at which the precursor by itself goes on depositing if its carbon can also become graphite with no barrier, in K", "methods_and_checks": ["Our own mean-field simulations of thermal ALD on one face of the film, every 25 °C from 50 to 650 °C, with rate constants from plane-wave DFT: rev-vdW-DF2's structures and vibrations, and each functional's single points. Doses are 10 Pa of the precursor for 2 s and 100 Pa of each co-reactant for 10 s. optB88-vdW is close kin to rev-vdW-DF2, and RPBE has no dispersion, which can give a molecule a false barrier to landing. The model has only the film's own surface and buries free carbon only where a quantity says so, so it can miss the decomposition that ends a real window. It assumes that by-products never return, so that an uphill cycle can run, that a dose of Si or B limits itself, and that just one layer of a compound film can react in a cycle, and mixes freely. It also assumes that H and a co-reactant's own species don't crowd the precursor's, though in DFT's layers they do. Many windows rest on that, so a note gives rev-vdW-DF2's value with shared crowding where it differs. Each cycle has its own list of steps, whose choice can change a carbon-bearing precursor's growth hundreds of times, and decide whether there is any. A full layer can jam, since a step's products need their whole size in it, which can give a false lack of growth. Growth can be very sensitive to those sizes: making one residue 7% smaller cut one cycle's a hundredfold, and giving fragments that differ only in H their own sizes, in place of one, moved some onsets by over 200 K, in several functionals alike. Growth counts as the film's where it's near its composition, the precursor doesn't go on depositing with its residues, and no one foreign solid stays favoured, with over one atom a nm² of its foreign elements on the face, through all the doses (in unlimited growth, the precursor's) of the last cycle, or of most of the last ones where they swing. One usually is after some dose, so a real film may be impure. Growth doesn't count as self-limited where a longer dose of the precursor, or of a co-reactant with Al or Zn, was found to raise the deposit steeply, to several layers. All four functionals put every checked deposition from a halide, a carbonyl or RuO4 too far uphill, by about half of its enthalpy's mean size, so a lack of growth, or etching, may be false even where they agree. This model missed our pass mark against published processes (70% of each outcome right, and temperatures within 50 K, better than guessing their median and 75% in order). So did an earlier version, whose cases guided its changes. It ran at its own doses, on flat faces, and is fitted to no case, but wasn't built blind to any. Growth counted, self-limited or not, at any temperature that the paper tried, unless one foreign solid stayed favoured. The figures are rev-vdW-DF2's. Its new cases are too few for a pass. Of 6 processes that grew the metal, it grew it in 3, but all of those are just old cases with one more dose. In 6 that grew an oxide or a nitride, it grew no metal, but nothing else either. For 7 precursors, its temperatures of decomposition were a mean 219 K from the published ones (42% of the absolute temperature; +162 K with its sign), or 120 K (23%; +40 K) if their carbon can become graphite, against 85 K for guessing their median. Many of the published ones are only upper bounds, and one is disputed. On the old cases, which are no test of the changes, it grew the metal in 19 of the 24 that did (RPBE in 4, and rev-vdW-DF2 in 2 if every adsorbate crowds every other), and wrongly in 3 of the 11 that didn't. It was off by 78 K (16%; +58 K) in 18 lowest reported temperatures of growth, against 47 K for guessing, and by 267 K (50%; +255 K) in 8 of decomposition, or 126 K (24%; +37 K) with graphite, against 86 K. Temperatures outside 50 to 650 °C count as those ends, and without graphite 9 of the 15 precursors didn't decompose below 650 °C. Most of the processes that grew the metal burn the ligands of Ru, Rh or Ir, and none confirms the model's growth from a chloride, or of a silicide or an aluminide. The model also missed our pass mark on published processes for Co, Cu, Ni, Pt, W and four nitrides, with no silicide or aluminide among them. They were listed beforehand, but the model was then changed after runs on closely related cycles, and a few weren't calculated. In rev-vdW-DF2 it grew the metal in 13 of 15 that did (7 if every adsorbate crowds every other, and 4 in RPBE), though two of those were only a Cu precursor's own decomposition. The count stayed at 13 until more of nitrogen's steps were added, which made it 14, but that came after these results had been seen, so the gain is no test. It grew the metal in just 2 of 12 more that had been set aside as poorer tests. It grew a conducting nitride in 2 of 10 that did, and only from 450 °C. Of 28 that gave an oxide, another nitride or nothing, it wrongly grew the conductor in 11 (4 with that crowding), and nothing in 14. With O₂ or O₃ as the only co-reactant, all 12 processes of Co, Cu, Ni and W really gave oxides, but it gave the metal in 7. It was off by a mean 122 K (23% of the absolute temperature; +89 K with its sign) in 11 lowest reported temperatures of growth, most of all on the nitrides, against 79 K for guessing their median. In 11 temperatures of decomposition, many only bounds and none on Cu or Ni, it was off by 264 K (51%; +264 K), or 135 K (26%; +84 K) with graphite, against 66 K. Those figures count as 650 °C the 2 that didn't grow below that, and the 7 that didn't decompose (1 with graphite)."], "members": [{"member": "RuAl(100)", "note": "Any metal from the precursor by itself grows at this compound face's rates, though it would soon cover the face, so such growth may be false. The precursor's carbon has no sink in the model's main runs, so any that stays shuts the face, and limits the growth by assumption. A lack of deposition by the precursor alone, or a window's upper end, is therefore no sign that it's stable. In the other limit, if its carbon can also become graphite with no barrier, which may be too easy, the precursor alone first goes on depositing at 475 °C in rev-vdW-DF2. Only bare C atoms and chains become graphite, so any other fragments can jam the face, and delay that by over 100 K.", "rev-vdW-DF2": 748.0, "r²SCAN+rVV10": 798.0, "optB88-vdW": 798.0, "RPBE": 848.0}, {"member": "RuAl(110)", "note": "Any metal from the precursor by itself grows at this compound face's rates, though it would soon cover the face, so such growth may be false. The precursor's carbon has no sink in the model's main runs, so any that stays shuts the face, and limits the growth by assumption. A lack of deposition by the precursor alone, or a window's upper end, is therefore no sign that it's stable. In the other limit, if its carbon can also become graphite with no barrier, which may be too easy, the precursor alone first goes on depositing at 300 °C in rev-vdW-DF2. Only bare C atoms and chains become graphite, so any other fragments can jam the face, and delay that by over 100 K. RuCl3 (which is assumed to be as volatile as RuI3) leaves as fast as its vapour pressure in the model allows at 425 to 525 °C in rev-vdW-DF2; 375 to 625 °C in r²SCAN+rVV10; 425 to 500 °C in optB88-vdW. That rate is an upper bound, and the pressure can be several powers of ten off, so any etching, onset or end of growth there is unsure.", "rev-vdW-DF2": 573.0, "r²SCAN+rVV10": 648.0, "optB88-vdW": 598.0, "RPBE": 523.0}], "agreement": {"margin": 25.0, "all methods but RPBE": {"on_each_member's_sign": {"agree": 2, "disagree": 0}, "on_each_pair's_order": {"agree": 1, "disagree": 0}}, "all methods": {"on_each_member's_sign": {"agree": 2, "disagree": 0}, "on_each_pair's_order": {"agree": 1, "disagree": 0}}, "r²SCAN+rVV10 against rev-vdW-DF2": {"on_each_member's_sign": {"agree": 2, "disagree": 0}, "on_each_pair's_order": {"agree": 1, "disagree": 0}, "mean_difference": 62.5, "mean_absolute_difference_as_percent_of_the_mean_size": 9.5, "mean_absolute_difference_in_changes_between_members_as_percent_of_their_mean_size": 14.3}, "optB88-vdW against rev-vdW-DF2": {"on_each_member's_sign": {"agree": 2, "disagree": 0}, "on_each_pair's_order": {"agree": 1, "disagree": 0}, "mean_difference": 37.5, "mean_absolute_difference_as_percent_of_the_mean_size": 5.7, "mean_absolute_difference_in_changes_between_members_as_percent_of_their_mean_size": 14.3}, "RPBE against rev-vdW-DF2": {"on_each_member's_sign": {"agree": 2, "disagree": 0}, "on_each_pair's_order": {"agree": 1, "disagree": 0}, "mean_difference": 25.0, "mean_absolute_difference_as_percent_of_the_mean_size": 11.4, "mean_absolute_difference_in_changes_between_members_as_percent_of_their_mean_size": 85.7}}}, {"quantity": "the width of the film's window of self-limited growth up to 400 °C, in K (25 for each temperature in it)", "methods_and_checks": ["Our own mean-field simulations of thermal ALD on one face of the film, every 25 °C from 50 to 650 °C, with rate constants from plane-wave DFT: rev-vdW-DF2's structures and vibrations, and each functional's single points. Doses are 10 Pa of the precursor for 2 s and 100 Pa of each co-reactant for 10 s. optB88-vdW is close kin to rev-vdW-DF2, and RPBE has no dispersion, which can give a molecule a false barrier to landing. The model has only the film's own surface and buries free carbon only where a quantity says so, so it can miss the decomposition that ends a real window. It assumes that by-products never return, so that an uphill cycle can run, that a dose of Si or B limits itself, and that just one layer of a compound film can react in a cycle, and mixes freely. It also assumes that H and a co-reactant's own species don't crowd the precursor's, though in DFT's layers they do. Many windows rest on that, so a note gives rev-vdW-DF2's value with shared crowding where it differs. Each cycle has its own list of steps, whose choice can change a carbon-bearing precursor's growth hundreds of times, and decide whether there is any. A full layer can jam, since a step's products need their whole size in it, which can give a false lack of growth. Growth can be very sensitive to those sizes: making one residue 7% smaller cut one cycle's a hundredfold, and giving fragments that differ only in H their own sizes, in place of one, moved some onsets by over 200 K, in several functionals alike. Growth counts as the film's where it's near its composition, the precursor doesn't go on depositing with its residues, and no one foreign solid stays favoured, with over one atom a nm² of its foreign elements on the face, through all the doses (in unlimited growth, the precursor's) of the last cycle, or of most of the last ones where they swing. One usually is after some dose, so a real film may be impure. Growth doesn't count as self-limited where a longer dose of the precursor, or of a co-reactant with Al or Zn, was found to raise the deposit steeply, to several layers. All four functionals put every checked deposition from a halide, a carbonyl or RuO4 too far uphill, by about half of its enthalpy's mean size, so a lack of growth, or etching, may be false even where they agree. This model missed our pass mark against published processes (70% of each outcome right, and temperatures within 50 K, better than guessing their median and 75% in order). So did an earlier version, whose cases guided its changes. It ran at its own doses, on flat faces, and is fitted to no case, but wasn't built blind to any. Growth counted, self-limited or not, at any temperature that the paper tried, unless one foreign solid stayed favoured. The figures are rev-vdW-DF2's. Its new cases are too few for a pass. Of 6 processes that grew the metal, it grew it in 3, but all of those are just old cases with one more dose. In 6 that grew an oxide or a nitride, it grew no metal, but nothing else either. For 7 precursors, its temperatures of decomposition were a mean 219 K from the published ones (42% of the absolute temperature; +162 K with its sign), or 120 K (23%; +40 K) if their carbon can become graphite, against 85 K for guessing their median. Many of the published ones are only upper bounds, and one is disputed. On the old cases, which are no test of the changes, it grew the metal in 19 of the 24 that did (RPBE in 4, and rev-vdW-DF2 in 2 if every adsorbate crowds every other), and wrongly in 3 of the 11 that didn't. It was off by 78 K (16%; +58 K) in 18 lowest reported temperatures of growth, against 47 K for guessing, and by 267 K (50%; +255 K) in 8 of decomposition, or 126 K (24%; +37 K) with graphite, against 86 K. Temperatures outside 50 to 650 °C count as those ends, and without graphite 9 of the 15 precursors didn't decompose below 650 °C. Most of the processes that grew the metal burn the ligands of Ru, Rh or Ir, and none confirms the model's growth from a chloride, or of a silicide or an aluminide. The model also missed our pass mark on published processes for Co, Cu, Ni, Pt, W and four nitrides, with no silicide or aluminide among them. They were listed beforehand, but the model was then changed after runs on closely related cycles, and a few weren't calculated. In rev-vdW-DF2 it grew the metal in 13 of 15 that did (7 if every adsorbate crowds every other, and 4 in RPBE), though two of those were only a Cu precursor's own decomposition. The count stayed at 13 until more of nitrogen's steps were added, which made it 14, but that came after these results had been seen, so the gain is no test. It grew the metal in just 2 of 12 more that had been set aside as poorer tests. It grew a conducting nitride in 2 of 10 that did, and only from 450 °C. Of 28 that gave an oxide, another nitride or nothing, it wrongly grew the conductor in 11 (4 with that crowding), and nothing in 14. With O₂ or O₃ as the only co-reactant, all 12 processes of Co, Cu, Ni and W really gave oxides, but it gave the metal in 7. It was off by a mean 122 K (23% of the absolute temperature; +89 K with its sign) in 11 lowest reported temperatures of growth, most of all on the nitrides, against 79 K for guessing their median. In 11 temperatures of decomposition, many only bounds and none on Cu or Ni, it was off by 264 K (51%; +264 K), or 135 K (26%; +84 K) with graphite, against 66 K. Those figures count as 650 °C the 2 that didn't grow below that, and the 7 that didn't decompose (1 with graphite)."], "members": [{"member": "RuAl(100)", "note": "Any metal from the precursor by itself grows at this compound face's rates, though it would soon cover the face, so such growth may be false. The precursor's carbon has no sink in the model's main runs, so any that stays shuts the face, and limits the growth by assumption. A lack of deposition by the precursor alone, or a window's upper end, is therefore no sign that it's stable. In the other limit, if its carbon can also become graphite with no barrier, which may be too easy, the precursor alone first goes on depositing at 475 °C in rev-vdW-DF2. Only bare C atoms and chains become graphite, so any other fragments can jam the face, and delay that by over 100 K. In rev-vdW-DF2 at 350 to 400 °C a dose converts or removes nearly all of the main solid in the one layer within reach, so with a deeper reach it might go on.", "rev-vdW-DF2": 0.0, "r²SCAN+rVV10": 0.0, "optB88-vdW": 0.0, "RPBE": 0.0}, {"member": "RuAl(110)", "note": "Any metal from the precursor by itself grows at this compound face's rates, though it would soon cover the face, so such growth may be false. The precursor's carbon has no sink in the model's main runs, so any that stays shuts the face, and limits the growth by assumption. A lack of deposition by the precursor alone, or a window's upper end, is therefore no sign that it's stable. In the other limit, if its carbon can also become graphite with no barrier, which may be too easy, the precursor alone first goes on depositing at 300 °C in rev-vdW-DF2. Only bare C atoms and chains become graphite, so any other fragments can jam the face, and delay that by over 100 K. RuCl3 (which is assumed to be as volatile as RuI3) leaves as fast as its vapour pressure in the model allows at 425 to 525 °C in rev-vdW-DF2; 375 to 625 °C in r²SCAN+rVV10; 425 to 500 °C in optB88-vdW. That rate is an upper bound, and the pressure can be several powers of ten off, so any etching, onset or end of growth there is unsure. In rev-vdW-DF2 at 175 to 400 °C a dose converts or removes nearly all of the main solid in the one layer within reach, so with a deeper reach it might go on.", "rev-vdW-DF2": 0.0, "r²SCAN+rVV10": 25.0, "optB88-vdW": 0.0, "RPBE": 0.0}], "agreement": {"margin": 25.0, "all methods but RPBE": {"on_each_member's_sign": {"agree": 0, "disagree": 0, "too_close_to_tell": 2}, "on_each_pair's_order": {"agree": 0, "disagree": 0, "too_close_to_tell": 1}}, "all methods": {"on_each_member's_sign": {"agree": 0, "disagree": 0, "too_close_to_tell": 2}, "on_each_pair's_order": {"agree": 0, "disagree": 0, "too_close_to_tell": 1}}, "r²SCAN+rVV10 against rev-vdW-DF2": {"on_each_member's_sign": {"agree": 0, "disagree": 0, "too_close_to_tell": 2}, "on_each_pair's_order": {"agree": 0, "disagree": 0, "too_close_to_tell": 1}, "mean_difference": 12.5, "mean_absolute_difference_as_percent_of_the_mean_size": null, "mean_absolute_difference_in_changes_between_members_as_percent_of_their_mean_size": null}, "optB88-vdW against rev-vdW-DF2": {"on_each_member's_sign": {"agree": 0, "disagree": 0, "too_close_to_tell": 2}, "on_each_pair's_order": {"agree": 0, "disagree": 0, "too_close_to_tell": 1}, "mean_difference": 0.0, "mean_absolute_difference_as_percent_of_the_mean_size": null, "mean_absolute_difference_in_changes_between_members_as_percent_of_their_mean_size": null}, "RPBE against rev-vdW-DF2": {"on_each_member's_sign": {"agree": 0, "disagree": 0, "too_close_to_tell": 2}, "on_each_pair's_order": {"agree": 0, "disagree": 0, "too_close_to_tell": 1}, "mean_difference": 0.0, "mean_absolute_difference_as_percent_of_the_mean_size": null, "mean_absolute_difference_in_changes_between_members_as_percent_of_their_mean_size": null}}}]}